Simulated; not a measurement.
{"material": "Pm-3m Ca₃PN(110) on F-43m AlAs(110)", "family": "junctions of semiconductors and insulators", "design": {"substrate": "AlAs", "film": "Ca3PN", "fit": 1}, "method": "One abrupt interface between two stoichiometric slabs in vacuum, at 0 K, with the film strained to the substrate. Indices are on the axes of each space group's standard setting. Each crystal was relaxed beforehand in r²SCAN+rVV10 in VASP. The learned potential PET-MAD ranked its faces and endings, and with D3 chose the arrangement, and but for magnetic metals and some other magnets set the film's thinning and inner displacements and each slab's far face, which DFT holds as they are. r²SCAN+rVV10 in our DFT code (PAW, 480 eV, dipole correction) relaxed up to 6 Å on each side of the interface, and the same atoms of each slab alone, for up to three pairs of endings. The values are those of the pair with the highest work of separation less the cost of its two cuts, which is the potential's less what the bare slabs gain in DFT. Band edges are those of the unstrained bulk crystals in HSE06, plus any spin–orbit shift from r²SCAN in VASP, lined up by the atoms' potentials in each slab's middle, and followed to the interface along any field there.", "check_against_measurements": {"summary": "The valence offsets were compared with published measurements on 103 pairs, whatever face was measured, and the conduction offsets on 40, many of them derived from measured gaps. They were 0.91 and 0.93 eV off (root mean square). Half of the valence offsets were within 0.38 eV, but 19 missed by over 1 eV, and the worst by 3.9 eV. Sorted afterwards, those with a face that is said to be made neutral by a partly filled plane, or with a warning of a field, did no better than predicting no change, and those with a gap of over 6 eV were about 1.2 eV off. The work and the dipole are unchecked. About a fifth of the library was added after this comparison: most of its magnets, ordered alloys and semimetals, every crystal of over 24 atoms, and those with Pr, Nd or a noble gas.", "properties": {"valence offset": {"bar": "missed, with a mean error in a change of 0.92 eV, against a bar of 0.35 and 1.76 for predicting no change", "least_change_taken_as_resolved": "0.95 eV"}, "conduction offset": {"bar": "missed, with a mean error in a change of 0.70 eV, against a bar of 0.35 and 1.42 for predicting no change", "least_change_taken_as_resolved": "0.95 eV"}}}, "known_limit": "Our DFT code often warns that a k-mesh, which is shifted off Γ, lacks the crystal's symmetry. For 107 bulk crystals with that warning, the HSE06 gaps were within 0.1 eV of VASP's. Its effect on the slabs is untested.", "warnings": ["Nothing tests how far the two crystals would react in time, or whether this interface could be grown. Other faces, endings or oxygen contents can give very different values."], "caution": "Some of these results are doubtful; see the notes after them.", "substrate": {"formula": "AlAs", "space_group": "F-43m", "lattice_lengths_A": [5.667, 5.667, 5.667], "face": "(110)", "cells_in_the_ending": 1, "outer_planes_before_relaxing": "AlAs, AlAs at 2.0 Å", "on_the_relaxed_bare_face": "each element's outermost atom lies at a depth of 0.0 Å for As and 0.7 Å for Al", "hse06_gap_eV": 1.98, "r2scan_rvv10_gap_without_spin_orbit_coupling_eV": 1.76, "spin_orbit_coupling_included": true, "bare_ionisation_energy_eV": 5.74, "bare_electron_affinity_eV": 3.76}, "film": {"formula": "Ca3PN", "space_group": "Pm-3m", "lattice_lengths_A": [4.697, 4.697, 4.697], "face": "(110)", "cells_in_the_ending": 1, "outer_planes_before_relaxing": "Ca, CaPN at 1.7 Å (the cut goes through a plane of Ca₂, and leaves it partly filled, with Ca)", "on_the_relaxed_bare_face": "each element's outermost atom lies at a depth of 0.0 Å for Ca, 1.0 Å for N and 1.3 Å for P", "note": "The lattice lengths are the unstrained crystal's, and the bare levels the strained film's.", "hse06_gap_eV": 1.62, "r2scan_rvv10_gap_without_spin_orbit_coupling_eV": 1.11, "spin_orbit_coupling_included": false, "bare_ionisation_energy_eV": 2.03, "bare_electron_affinity_eV": 0.41}, "fit": "3 cells of Ca₃PN(110) on 4 of AlAs(110), with [1-11] along [1-10], in 90.8 Å² and 177 atoms; the film is strained by −1.5% and −1.5% in the plane and +0.9% along its normal", "values": {"valence_offset_eV": 1.44, "conduction_offset_eV": 1.08, "work_of_separation_J_per_m2": 0.93, "shortest_distance_across_A": 1.8, "interface_dipole_eV": -2.27, "alignment": "staggered (type II), with the lower conduction edge in AlAs and the higher valence edge in Ca₃PN"}, "standard_errors": {}, "definitions": {"valence_offset_eV": "The film's valence edge less the substrate's.", "conduction_offset_eV": "The film's conduction edge less the substrate's.", "work_of_separation_J_per_m2": "The energy to part the interface into two relaxed slabs, with the film still strained.", "shortest_distance_across_A": "The shortest distance between an atom of the substrate and one of the film.", "interface_dipole_eV": "How far joining raises the film's levels against the substrate's, from where a common vacuum level puts them."}, "search": ["the learned potential PET-MAD, with D3's dispersion, relaxed 32 placings, and has a work of separation of 0.79 J/m² for this one", "AlAs ends, before relaxing and in one cell of its face, in AlAs, AlAs at 2.0 Å", "Ca₃PN ends, before relaxing and in one cell of its face, in Ca, CaPN at 1.7 Å (the cut goes through a plane of Ca₂, and leaves it partly filled, with Ca)"], "other_endings": [], "bonding": "shortest distance across 1.80 Å (N–Al, the film's atom first); contacts within 1.17 times their covalent radii and 0.7 Å of both atoms' shortest: N–Al 1.1 per nm² at 1.80 Å, Ca–As 6.6 per nm² at 2.94–3.27 Å, Ca–Al 1.1 per nm² at 3.37 Å", "structure": {"cell_A": [[8.015, 0.0, 0.0], [0.0, 11.334, 0.0], [0.0, 0.0, 56.0]], "symbols": "Al As Al As Al As Al As Al As Al As Al As Al As Al As Al As Al As Al As Al As Al As Al As Al As Al As Al As Al As Al As Al As Al As Al As Al As Al As Al As Al As Al As Al As Al As Al As Al As Al As Al As Al As Al As Ca Ca P N Ca Ca Ca P N Ca Ca Ca P N Ca Ca Ca P N Ca Ca Ca P N Ca Ca Ca P N Ca Ca Ca P N Ca Ca Ca P N Ca Ca Ca P N Ca Ca Ca P N Ca Ca Ca P N Ca Ca Ca P N Ca Ca Ca P N Ca Ca Ca P N Ca Ca Ca P N Ca Ca Ca P N Ca Ca Ca P N Ca Ca Ca P N Ca Ca Ca P N Ca Ca Ca P N Ca Ca Ca P N Ca", "substrate_atoms": 72, "positions_from_the_learned_potential_A": [[8.01, 10.91, 8.12], [2.0, 4.08, 7.45], [2.0, 2.85, 9.57], [8.01, 1.43, 9.68], [0.0, 11.32, 11.68], [2.0, 4.22, 11.64], [2.0, 2.83, 13.67], [0.0, 1.42, 13.67], [0.0, 0.0, 15.67], [2.0, 4.25, 15.67], [2.0, 2.83, 17.67], [0.0, 1.42, 17.67], [8.0, 0.0, 19.63], [2.01, 4.23, 19.71], [1.97, 2.85, 21.73], [8.0, 1.42, 21.69], [0.06, 10.88, 23.18], [1.93, 4.09, 23.88], [8.01, 5.24, 8.12], [2.0, 9.75, 7.45], [2.0, 8.52, 9.57], [8.01, 7.09, 9.68], [0.0, 5.65, 11.68], [2.0, 9.89, 11.64], [2.0, 8.5, 13.67], [0.0, 7.08, 13.67], [0.0, 5.67, 15.67], [2.0, 9.92, 15.67], [2.0, 8.5, 17.67], [0.0, 7.08, 17.67], [0.0, 5.65, 19.62], [2.0, 9.94, 19.69], [2.03, 8.49, 21.65], [0.01, 7.13, 21.61], [8.0, 5.34, 23.17], [2.08, 9.68, 23.81], [4.0, 10.91, 8.12], [6.01, 4.08, 7.45], [6.01, 2.85, 9.57], [4.01, 1.43, 9.68], [4.01, 11.32, 11.68], [6.01, 4.22, 11.64], [6.01, 2.83, 13.67], [4.01, 1.42, 13.67], [4.01, 0.0, 15.67], [6.01, 4.25, 15.67], [6.01, 2.83, 17.67], [4.01, 1.42, 17.67], [4.01, 0.01, 19.63], [6.02, 4.22, 19.73], [5.99, 2.85, 21.76], [3.99, 1.44, 21.66], [4.08, 10.89, 23.11], [5.96, 4.2, 23.87], [4.0, 5.24, 8.12], [6.01, 9.75, 7.45], [6.01, 8.52, 9.57], [4.01, 7.09, 9.68], [4.01, 5.65, 11.68], [6.01, 9.89, 11.64], [6.01, 8.5, 13.67], [4.01, 7.08, 13.67], [4.01, 5.67, 15.67], [6.01, 9.92, 15.67], [6.01, 8.5, 17.67], [4.01, 7.08, 17.67], [4.02, 5.64, 19.63], [6.0, 9.92, 19.71], [6.03, 8.54, 21.73], [4.03, 7.1, 21.66], [3.9, 5.32, 23.25], [6.05, 9.77, 23.92], [7.86, 3.65, 48.55], [4.54, 4.13, 47.66], [2.05, 2.37, 47.18], [6.25, 2.5, 47.52], [4.64, 1.37, 45.96], [7.24, 3.21, 45.53], [2.16, 2.45, 44.1], [4.74, 4.28, 44.0], [3.43, 0.51, 44.1], [7.45, 3.36, 42.43], [4.78, 1.47, 42.43], [4.78, 4.3, 40.75], [2.11, 2.41, 40.75], [6.12, 2.41, 40.75], [4.78, 1.47, 39.08], [7.45, 3.36, 39.08], [2.11, 2.41, 37.4], [4.78, 4.3, 37.4], [3.45, 0.52, 37.4], [7.45, 3.36, 35.73], [4.78, 1.47, 35.73], [4.78, 4.3, 34.05], [2.11, 2.41, 34.05], [6.12, 2.41, 34.05], [4.78, 1.47, 32.38], [7.45, 3.36, 32.38], [2.2, 2.49, 30.71], [4.77, 4.29, 30.92], [3.42, 0.52, 30.73], [7.3, 3.1, 29.22], [4.63, 1.38, 28.85], [4.52, 4.05, 26.83], [2.07, 2.4, 27.73], [6.21, 2.38, 27.3], [7.87, 3.54, 26.21], [2.52, 11.2, 48.55], [7.21, 0.35, 47.66], [4.72, 9.92, 47.18], [0.9, 10.06, 47.52], [7.31, 8.92, 45.96], [1.9, 10.76, 45.53], [4.83, 10.0, 44.1], [7.41, 0.5, 44.0], [6.11, 8.07, 44.1], [2.11, 10.91, 42.43], [7.45, 9.03, 42.43], [7.45, 0.52, 40.75], [4.78, 9.97, 40.75], [0.78, 9.97, 40.75], [7.45, 9.03, 39.08], [2.11, 10.91, 39.08], [4.78, 9.97, 37.4], [7.45, 0.52, 37.4], [6.12, 8.08, 37.4], [2.11, 10.91, 35.73], [7.45, 9.03, 35.73], [7.45, 0.52, 34.05], [4.78, 9.97, 34.05], [0.78, 9.97, 34.05], [7.45, 9.03, 32.38], [2.11, 10.91, 32.38], [4.78, 9.97, 30.67], [7.42, 0.51, 30.95], [6.1, 8.06, 30.7], [1.82, 10.81, 29.27], [7.32, 8.89, 28.82], [6.95, 0.18, 26.85], [4.61, 9.87, 27.69], [0.78, 10.08, 27.32], [2.43, 11.29, 26.3], [5.19, 7.42, 48.55], [1.87, 7.91, 47.66], [7.39, 6.15, 47.18], [3.58, 6.28, 47.52], [1.97, 5.14, 45.96], [4.57, 6.99, 45.53], [7.5, 6.22, 44.1], [2.07, 8.05, 44.0], [0.76, 4.29, 44.1], [4.78, 7.14, 42.43], [2.11, 5.25, 42.43], [2.11, 8.08, 40.75], [7.45, 6.19, 40.75], [3.45, 6.19, 40.75], [2.11, 5.25, 39.08], [4.78, 7.14, 39.08], [7.45, 6.19, 37.4], [2.11, 8.08, 37.4], [0.78, 4.3, 37.4], [4.78, 7.14, 35.73], [2.11, 5.25, 35.73], [2.11, 8.08, 34.05], [7.45, 6.19, 34.05], [3.45, 6.19, 34.05], [2.11, 5.25, 32.38], [4.78, 7.14, 32.38], [7.47, 6.19, 30.64], [2.08, 8.07, 30.91], [0.77, 4.29, 30.7], [4.56, 6.99, 29.17], [1.97, 5.16, 28.75], [1.88, 7.97, 26.85], [7.44, 6.16, 27.57], [3.59, 6.27, 27.17], [5.28, 7.44, 26.13]], "relaxed_positions_A": [[8.01, 10.91, 8.12], [2.0, 4.08, 7.45], [2.0, 2.85, 9.57], [8.01, 1.43, 9.68], [0.0, 11.32, 11.68], [2.0, 4.22, 11.64], [2.0, 2.83, 13.67], [0.0, 1.42, 13.67], [0.0, 0.0, 15.67], [2.0, 4.25, 15.67], [2.0, 2.83, 17.67], [0.0, 1.42, 17.67], [7.98, -0.01, 19.66], [2.01, 4.26, 19.67], [1.96, 2.91, 21.73], [7.98, 1.48, 21.63], [0.07, 10.98, 23.16], [1.89, 4.07, 23.84], [8.01, 5.24, 8.12], [2.0, 9.75, 7.45], [2.0, 8.52, 9.57], [8.01, 7.09, 9.68], [0.0, 5.65, 11.68], [2.0, 9.89, 11.64], [2.0, 8.5, 13.67], [0.0, 7.08, 13.67], [0.0, 5.67, 15.67], [2.0, 9.92, 15.67], [2.0, 8.5, 17.67], [0.0, 7.08, 17.67], [-0.01, 5.66, 19.67], [1.99, 9.92, 19.68], [2.08, 8.46, 21.65], [-0.0, 7.13, 21.67], [7.94, 5.32, 23.27], [2.06, 9.75, 23.76], [4.0, 10.91, 8.12], [6.01, 4.08, 7.45], [6.01, 2.85, 9.57], [4.01, 1.43, 9.68], [4.01, 11.32, 11.68], [6.01, 4.22, 11.64], [6.01, 2.83, 13.67], [4.01, 1.42, 13.67], [4.01, 0.0, 15.67], [6.01, 4.25, 15.67], [6.01, 2.83, 17.67], [4.01, 1.42, 17.67], [4.0, 0.0, 19.65], [6.0, 4.25, 19.7], [5.97, 2.93, 21.79], [3.98, 1.49, 21.63], [4.06, 10.91, 23.06], [5.87, 4.26, 23.83], [4.0, 5.24, 8.12], [6.01, 9.75, 7.45], [6.01, 8.52, 9.57], [4.01, 7.09, 9.68], [4.01, 5.65, 11.68], [6.01, 9.89, 11.64], [6.01, 8.5, 13.67], [4.01, 7.08, 13.67], [4.01, 5.67, 15.67], [6.01, 9.92, 15.67], [6.01, 8.5, 17.67], [4.01, 7.08, 17.67], [4.01, 5.7, 19.75], [5.98, 9.89, 19.7], [5.95, 8.48, 21.73], [4.0, 6.99, 21.88], [3.72, 5.71, 24.17], [6.07, 9.85, 23.83], [7.85, 3.52, 48.5], [4.53, 4.0, 47.6], [2.03, 2.24, 47.13], [6.23, 2.38, 47.47], [4.63, 1.24, 45.9], [7.23, 3.08, 45.48], [2.15, 2.32, 44.04], [4.73, 4.15, 43.94], [3.42, 0.39, 44.05], [7.44, 3.23, 42.37], [4.77, 1.34, 42.37], [4.77, 4.18, 40.7], [2.1, 2.29, 40.7], [6.11, 2.29, 40.7], [4.77, 1.34, 39.02], [7.44, 3.23, 39.02], [2.1, 2.29, 37.35], [4.77, 4.18, 37.35], [3.43, 0.4, 37.35], [7.44, 3.23, 35.67], [4.77, 1.34, 35.67], [4.77, 4.18, 34.0], [2.1, 2.29, 34.0], [6.11, 2.29, 34.0], [4.77, 1.34, 32.32], [7.44, 3.23, 32.32], [2.14, 2.3, 30.67], [4.74, 4.22, 30.71], [3.43, 0.39, 30.66], [7.33, 2.96, 29.12], [4.63, 1.34, 28.82], [4.62, 3.86, 26.65], [2.13, 2.38, 27.66], [6.22, 2.28, 27.21], [7.91, 3.45, 26.08], [2.51, 11.08, 48.5], [7.2, 0.23, 47.6], [4.7, 9.8, 47.13], [0.89, 9.93, 47.47], [7.3, 8.79, 45.9], [1.88, 10.64, 45.48], [4.82, 9.87, 44.04], [7.4, 0.37, 43.94], [6.09, 7.94, 44.05], [2.1, 10.79, 42.37], [7.44, 8.9, 42.37], [7.44, 0.4, 40.7], [4.77, 9.84, 40.7], [0.76, 9.84, 40.7], [7.44, 8.9, 39.02], [2.1, 10.79, 39.02], [4.77, 9.84, 37.35], [7.44, 0.4, 37.35], [6.11, 7.95, 37.35], [2.1, 10.79, 35.67], [7.44, 8.9, 35.67], [7.44, 0.4, 34.0], [4.77, 9.84, 34.0], [0.76, 9.84, 34.0], [7.44, 8.9, 32.32], [2.1, 10.79, 32.32], [4.87, 9.92, 30.61], [7.44, 0.38, 30.83], [6.08, 7.93, 30.59], [1.92, 10.64, 29.18], [7.49, 8.75, 28.8], [6.96, 0.06, 26.83], [4.62, 9.74, 27.63], [0.84, 9.99, 27.19], [2.47, 11.27, 26.24], [5.18, 7.3, 48.5], [1.86, 7.78, 47.6], [7.38, 6.02, 47.13], [3.56, 6.15, 47.47], [1.95, 5.02, 45.9], [4.55, 6.86, 45.48], [7.49, 6.1, 44.04], [2.06, 7.93, 43.94], [0.75, 4.17, 44.05], [4.77, 7.01, 42.37], [2.1, 5.12, 42.37], [2.1, 7.95, 40.7], [7.44, 6.06, 40.7], [3.43, 6.06, 40.7], [2.1, 5.12, 39.02], [4.77, 7.01, 39.02], [7.44, 6.06, 37.35], [2.1, 7.95, 37.35], [0.76, 4.18, 37.35], [4.77, 7.01, 35.67], [2.1, 5.12, 35.67], [2.1, 7.95, 34.0], [7.44, 6.06, 34.0], [3.43, 6.06, 34.0], [2.1, 5.12, 32.32], [4.77, 7.01, 32.32], [7.39, 6.03, 30.62], [2.08, 7.89, 30.72], [0.75, 4.17, 30.63], [4.67, 7.05, 29.07], [1.92, 5.04, 28.92], [1.95, 7.96, 26.5], [7.51, 6.09, 27.47], [3.77, 6.35, 25.85], [5.64, 7.64, 25.87]], "largest_force_eV_per_A": 0.056}, "notes_on_the_results": {"warnings": ["Alone, the slab of Ca₃PN has states deep in its gap, as a face that isn't fully reconstructed does. Its bare levels, the dipole and the work may therefore be far from a real surface's, and so may the line-up where the crystals hardly bond.", "The joined cell has rearranged, moving an atom of N in Ca₃PN by 1.5 Å, and another search could end elsewhere."]}, "run_times": ["structure search with the learned potential PET-MAD and D3 (177 atoms): 237 s on 16 vCPUs (Intel Xeon).", "r²SCAN+rVV10 potentials and edges of a bulk crystal in our DFT code, 2 runs (2 to 5 atoms): 4 s each on 16 vCPUs (AMD EPYC).", "HSE06 band edges of a bulk crystal in our DFT code, 2 runs (2 to 5 atoms): 6 to 7 s each on 16 vCPUs (AMD EPYC).", "r²SCAN+rVV10 relaxation of a slab in our DFT code, 3 runs (72 to 177 atoms): 38 to 933 s each on 16 vCPUs (Intel Xeon).", "r²SCAN+rVV10 single point of a slab in our DFT code, 3 runs (72 to 177 atoms): 78 to 544 s each on 16 vCPUs (AMD EPYC, Intel Xeon)."]}